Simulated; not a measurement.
{"film": "amorphous In–W oxide (In:W = 14:1)", "defect": "one H in an oxygen vacancy", "series": "Single H atoms in oxygen vacancies in amorphous In–W oxide (In:W = 14:1), from site to site", "method": "Plane-wave PAW DFT in our DFT code, at the one k-point (¼, ¼, ¼) and at the film's own fixed lattice. r²SCAN found the structures, with the middle of a smooth cutoff at 330 eV in the searches and then at 540 eV. HSE06, DD-PBE0 and HISS are single points at those structures, at 510 eV. DD-PBE0 has 1/ε∞ = 0.24 of exact exchange, by the film's calculated ε∞, and HISS is a double range-separated hybrid. An even number of electrons was relaxed without spin, and then tested for a lower magnetic state in r²SCAN, but in the hybrids' single points only at saddles with a narrow gap, and where W has about a fifth or more of r²SCAN's highest filled level. \"HSE06, relaxed\" is no single point, but has each structure converged again in HSE06. At each charge DFT relaxed starting structures about the site, and for a full shell that stayed there a learned potential proposed more. The lowest form at the site was taken, which needn't be the lowest in the cell. Where hops were searched, it then settled, step by step, into any lower minimum that it reaches with its electrons kept, either over less than 0.2 eV or, if that minimum is no hop away, by a way no higher than its lowest hop. Values are for the settled form unless they say otherwise. No search was made for single electrons on one or two W ions, which r²SCAN may not hold. Only forms with the H on metal were searched, and a hydroxyl beside trapped electrons may lie lower, as one did by 1.1 eV in r²SCAN in a cell of amorphous SnO₂. Further electrons count as the defect's if a metal within 4.2 Å of the H has a good share of them, so their trap may be a new bond beside it. Some starts at −1 moved metals, an O or the H by 1 to 3 Å to make room for one, and how fast such a form arises is unknown. The learned potential followed up only the first round of those starts, and only where that gave a new or lower form. A hop moves an O or H by over 1.5 Å to another site, or changes what an H is bonded to. It keeps any trapped electrons at every minimum and saddle on its way, and in r²SCAN has a barrier back of at least 0.15 eV. Its barrier is r²SCAN's highest saddle over the start, with no zero-point energy or correction for images. Where it has several, those within 0.1 eV of that one were tested too, and some lower ones, as where its prefactor is large. Its rate adds the waiting time over any of them that lengthens the wait by a quarter or more in some method. An untested one may still be the slowest. A rate is along that one way, and counts no time in any minimum but the start. A hop's end may fall further. A single hop may be undone, so these aren't the activation energies of diffusion. Climbing-image nudged elastic bands (NEBs) ran towards the likeliest neighbouring minima. A saddle was sought at each hump, and any that converged was relaxed down both sides, until saddles, or NEBs with no hump, joined the two ends, or a few rounds had run. The lowest hops found are given, with each sort of end in turn. Rates are from harmonic transition-state theory with quantum modes and no thermal expansion, times Skodje and Truhlar's tunnelling factor for a parabolic barrier. A prefactor is one saddle's rate divided by exp(−barrier/kT), so it includes the zero-point energy, which the barrier leaves out. Every method's rate has r²SCAN's prefactor, in which any other mode within 15 cm⁻¹ of zero counts as 15. The modes are the whole cell's, at the lower cutoff. Structures and charges are r²SCAN's. A metal counts as bonded to O and to H within 2.65 and 2.45 Å for In and 2.55 and 2.25 Å for W. A bond to O is broken or made if it passes that by 0.15 Å on both sides. Coordinates are in Å from the O, the vacant site, the H or the middle of two H.", "film's_making": "The film is modelled by 6 cubic and periodic cells of 156 atoms, with no surface and no hydrogen of their own. They're fully oxidised (In at +3, W at +6), so no cation dopes them, and they have no carriers. A learned potential cooled each from a melt, at 30 K/ps from 1,900 to 700 K, at no pressure. Its cations began mixed at random, and cells so small can't show whether they would separate. 1 more of this film's cells was dropped for beginning to crystallise. r²SCAN relaxed the cells to zero pressure, though a cube keeps a shear stress, mostly of 1 to 2 GPa, and aged them: it put a vacancy (neutral, and +2) or a proton at each O, or a hydride beside each metal atom, relaxed, undid that and relaxed again, and kept forms that were over 0.04 eV lower with no O–O or metal–metal bond. A wider search can still find lower ones. A sputtered or ALD film isn't made so, and its structure may differ.", "known_errors": "A random sample of defects was repeated, across some tens of amorphous oxides of In or Sn with various other cations. At the same structures, 55 r²SCAN barriers differed in VASP by 0.04 eV (root mean square; 5% of their mean). Against the RPA at the same structures, 227 barriers differed by 14% of their mean in r²SCAN, 8% in HSE06, 7% in DD-PBE0 and 18% in HISS (root mean squares). On average r²SCAN's were 7% lower, and HISS's 7% higher. The following tests are of the same methods in amorphous In–Ga–Zn oxides, and not in this film. At 34 sites r²SCAN's search was repeated with twice the effort and another seed. Of their 50 lowest barriers, 37 stayed within 0.05 eV. The rest moved by a median of 24%, and three several-fold, mostly as the defect began in another form. At the full cutoff and with opposite finite differences, 12 hops' r²SCAN prefactors moved by 0.08 of a decade (root mean square; 20%), but the harmonic approximation itself wasn't tested. Converged again in cells eight times as large, in r²SCAN at the lower cutoff, 61 barriers moved by 0.10 eV (root mean square; 12% of their mean), and most where the defect rearranges the film widely. Nine more had saddles whose filled level lay over r²SCAN's conduction edge or within 0.3 eV of it, and at least four of those ionised. Even with their electrons kept at the defect, the nine fell by 25% on average (17% in HSE06 at those structures), and two by over 75%.", "lab_check": "Nothing that this method gives for defects in this film has been checked against measurements. Against six measured amorphous oxides with Sn or Mg, HSE06's gaps were on average 31% too narrow, and HISS's and DD-PBE0's 12 and 15% off (root mean squares). What follows is of the same method in oxides of In, Ga and Zn alone. We found no measured barrier or rate that is known to be this defect's, so these values are unchecked. Models of films' anneals and transistors' drift that were built on like calculations have missed their tests against measurements.", "cell": {"atoms": "In56 W4 O96", "side_Å": 12.72, "film's_density_g/cm³": 7.04}, "site": "cell 6, site 130 (In3), an O that was chosen at random, apart from its cell's others", "charges": [{"charge": "+1", "start": {"vacant_O_site_in_the_perfect_film": {"its_metals_(and_how_many_O_each_has)": "In at 2.06 Å (5 O), In at 2.10 Å (6 O), In at 2.15 Å (6 O)", "Bader_charge_e": -1.27, "electron's_potential_energy_over_the_mean_at_O_eV": 0.2}, "hydrogen_is": "H on metal", "hydrogen": [{"nearest_O_Å": 2.604, "its_metals": "In at 1.92 Å (5 O), In at 2.01 Å (5 O), In at 2.27 Å (5 O)", "Bader_charge_e": -0.47}]}, "search": "52 relaxations at neighbouring places, 27 NEBs and 35 saddles", "hops": [{"hop": "from H on metal to a hydroxyl", "saddles_on_the_way": 1, "H_moves_Å": [2.68], "film's_change": {"furthest_move": "O by 0.35 Å", "bonds_broken": "1 In–O"}, "saddle": {"its_unstable_mode_moves_most": "H", "hydrogen": [{"nearest_O_Å": 1.499, "its_metals": "In at 1.90 Å (4 O), In at 2.44 Å (5 O)", "Bader_charge_e": -0.08}], "atoms_within_3.5_Å_of_the_moving_H_xyz": "H 0.00 0.00 0.00; O -0.42 -0.88 -1.14; In -0.96 -0.53 1.54; In 1.78 0.74 1.50; O 2.31 -1.12 0.08; In 0.73 0.06 -2.59; In -2.35 0.11 -1.40; O -0.29 -2.58 1.19; O -2.53 -1.31 0.31; O -0.98 1.40 -2.49; O -2.73 1.29 0.45; O 0.85 -0.46 2.97; O 2.54 0.61 -1.78; In -1.40 -2.83 -0.75; In -1.50 2.75 1.10; O -0.36 3.43 -0.48; O 2.43 2.49 0.35", "imaginary_wavenumber_cm⁻¹": 1286}, "end": {"hydrogen_is": "a hydroxyl", "hydrogen": [{"nearest_O_Å": 0.983, "next_O_Å": 1.8, "between_those_O_Å": 2.75, "nearest_O's_metals": "In at 2.13 Å (5 O), In at 2.26 Å (6 O), In at 2.41 Å (6 O)", "Bader_charge_e": 0.59}], "trapped_electrons": {"of_the_highest_filled_level": "In with 4 O has 18% (and gains 0.58 e), In with 5 O has 13% (and gains 0.41 e)", "closest_of_those_metals": "In–In at 2.87 Å, against 3.06 in the perfect film"}}, "end_over_the_start_eV": {"r²SCAN": 0.01, "HSE06": -0.07, "DD-PBE0": -0.07, "HISS": 0.09, "HSE06, relaxed": -0.07}, "barrier_eV": {"r²SCAN": 1.16, "HSE06": 1.23, "DD-PBE0": 1.23, "HISS": 1.49, "HSE06, relaxed": 1.24}, "barrier's_range_across_methods": {"eV": 0.33, "percent_of_their_mean": 26}, "zero-point_change_eV": -0.07, "rates": {"100 °C": {"prefactor_THz": 370.0, "log10_of_the_rate_per_second": {"r²SCAN": -1.1, "HSE06": -2.1, "DD-PBE0": -2.1, "HISS": -5.6, "HSE06, relaxed": -2.2}, "range_in_decades": 4.5, "H's_rate_over_D's": 3.6}, "250 °C": {"prefactor_THz": 130.0, "log10_of_the_rate_per_second": {"r²SCAN": 3.0, "HSE06": 2.2, "DD-PBE0": 2.2, "HISS": -0.2, "HSE06, relaxed": 2.1}, "range_in_decades": 3.2, "H's_rate_over_D's": 2.0}, "400 °C": {"prefactor_THz": 88.0, "log10_of_the_rate_per_second": {"r²SCAN": 5.3, "HSE06": 4.7, "DD-PBE0": 4.7, "HISS": 2.8, "HSE06, relaxed": 4.6}, "range_in_decades": 2.5, "H's_rate_over_D's": 1.7}}}, {"hop": "from H on metal to a hydroxyl", "saddles_on_the_way": 1, "H_moves_Å": [2.09], "film's_change": {"furthest_move": "O by 0.40 Å"}, "saddle": {"its_unstable_mode_moves_most": "H", "hydrogen": [{"nearest_O_Å": 1.464, "its_metals": "In at 2.18 Å (5 O), In at 2.28 Å (5 O)", "Bader_charge_e": -0.07}], "atoms_within_3.5_Å_of_the_moving_H_xyz": "H 0.00 0.00 0.00; O -0.29 1.29 -0.64; In 1.64 -0.73 1.25; In -1.73 1.17 0.91; In -1.02 -2.08 0.99; O 2.42 0.98 0.12; In 1.16 2.61 0.28; O -2.89 -0.31 0.16; O -0.68 -2.52 -1.35; O -1.17 -0.25 -2.79; In 0.53 -1.58 -2.76; O 2.34 -0.96 -2.02; O -0.47 2.85 1.59; O -1.40 0.62 2.96; O 0.67 -2.02 2.62; O 1.67 0.75 2.84; In -0.93 1.85 -2.72; In -2.56 -1.54 -1.71; O 2.11 -2.72 -0.23", "imaginary_wavenumber_cm⁻¹": 1382}, "end": {"hydrogen_is": "a hydroxyl", "hydrogen": [{"nearest_O_Å": 0.971, "next_O_Å": 2.2, "between_those_O_Å": 2.73, "nearest_O's_metals": "In at 2.22 Å (5 O), In at 2.23 Å (5 O), In at 2.24 Å (6 O)", "Bader_charge_e": 0.57}], "trapped_electrons": {"of_the_highest_filled_level": "In with 5 O has 17% (and gains 0.54 e), In with 5 O has 11% (and gains 0.36 e), In with 5 O has 5% (and gains 0.16 e)", "closest_of_those_metals": "In–In at 2.90 Å, against 3.06 in the perfect film"}}, "end_over_the_start_eV": {"r²SCAN": -0.13, "HSE06": -0.19, "DD-PBE0": -0.18, "HISS": 0.01, "HSE06, relaxed": -0.2}, "barrier_eV": {"r²SCAN": 1.18, "HSE06": 1.27, "DD-PBE0": 1.27, "HISS": 1.59, "HSE06, relaxed": 1.27}, "barrier's_range_across_methods": {"eV": 0.4, "percent_of_their_mean": 30}, "zero-point_change_eV": -0.09, "rates": {"100 °C": {"prefactor_THz": 1000.0, "log10_of_the_rate_per_second": {"r²SCAN": -1.0, "HSE06": -2.2, "DD-PBE0": -2.1, "HISS": -6.4, "HSE06, relaxed": -2.2}, "range_in_decades": 5.4, "H's_rate_over_D's": 5.1}, "250 °C": {"prefactor_THz": 230.0, "log10_of_the_rate_per_second": {"r²SCAN": 3.0, "HSE06": 2.1, "DD-PBE0": 2.1, "HISS": -0.9, "HSE06, relaxed": 2.1}, "range_in_decades": 3.9, "H's_rate_over_D's": 2.3}, "400 °C": {"prefactor_THz": 140.0, "log10_of_the_rate_per_second": {"r²SCAN": 5.3, "HSE06": 4.6, "DD-PBE0": 4.6, "HISS": 2.3, "HSE06, relaxed": 4.6}, "range_in_decades": 3.0, "H's_rate_over_D's": 1.8}}}, {"hop": "from H on metal to a hydroxyl", "saddles_on_the_way": 1, "H_moves_Å": [2.12], "film's_change": {"furthest_move": "In by 2.24 Å", "move_over_0.5_Å": "1 In and 3 O", "bonds_broken": "2 In–O", "bonds_made": "4 In–O"}, "saddle": {"its_unstable_mode_moves_most": "H", "hydrogen": [{"nearest_O_Å": 1.419, "next_O_Å": 2.53, "between_those_O_Å": 3.29, "nearest_O's_metals": "In at 2.13 Å (5 O), In at 2.33 Å (6 O), In at 2.36 Å (7 O), In at 2.39 Å (5 O)", "its_metals": "In at 2.05 Å (5 O), In at 2.19 Å (5 O), In at 2.40 Å (5 O)", "Bader_charge_e": -0.08}], "atoms_within_3.5_Å_of_the_moving_H_xyz": "H 0.00 0.00 0.00; O -0.64 0.70 1.06; In -0.40 -1.87 -0.74; In -1.10 1.50 -1.15; In 2.28 -0.57 -0.44; O 1.38 -1.89 0.95; In -0.23 -0.93 2.37; O 2.40 0.93 1.08; O -2.28 -0.04 -1.66; O -1.37 -2.30 1.10; O 0.22 3.00 -0.13; In 0.84 2.38 1.82; O 0.13 2.21 -2.62", "imaginary_wavenumber_cm⁻¹": 1348}, "end": {"hydrogen_is": "a hydroxyl", "hydrogen": [{"nearest_O_Å": 0.972, "next_O_Å": 2.69, "between_those_O_Å": 2.87, "nearest_O's_metals": "In at 2.18 Å (6 O), In at 2.20 Å (6 O), In at 2.35 Å (7 O)", "Bader_charge_e": 0.58}], "trapped_electrons": {"of_the_highest_filled_level": "In with 5 O has 17% (and gains 0.53 e), In with 5 O has 15% (and gains 0.46 e)", "closest_of_those_metals": "In–In at 2.77 Å, against 3.06 in the perfect film"}}, "end_over_the_start_eV": {"r²SCAN": -0.67, "HSE06": -0.57, "DD-PBE0": -0.58, "HISS": -0.25}, "barrier_eV": {"r²SCAN": 1.42, "HSE06": 1.5, "DD-PBE0": 1.5, "HISS": 1.8, "HSE06, relaxed": 1.5}, "barrier's_range_across_methods": {"eV": 0.38, "percent_of_their_mean": 25}, "zero-point_change_eV": -0.09, "rates": {"100 °C": {"prefactor_THz": 3300.0, "log10_of_the_rate_per_second": {"r²SCAN": -3.7, "HSE06": -4.7, "DD-PBE0": -4.7, "HISS": -8.8, "HSE06, relaxed": -4.7}, "range_in_decades": 5.1, "H's_rate_over_D's": 4.3}, "250 °C": {"prefactor_THz": 890.0, "log10_of_the_rate_per_second": {"r²SCAN": 1.3, "HSE06": 0.5, "DD-PBE0": 0.5, "HISS": -2.4, "HSE06, relaxed": 0.5}, "range_in_decades": 3.7, "H's_rate_over_D's": 2.2}, "400 °C": {"prefactor_THz": 580.0, "log10_of_the_rate_per_second": {"r²SCAN": 4.1, "HSE06": 3.5, "DD-PBE0": 3.5, "HISS": 1.3, "HSE06, relaxed": 3.5}, "range_in_decades": 2.9, "H's_rate_over_D's": 1.8}}, "notes": ["At the end, relaxing in HSE06 led to another structure, with a move of 0.6 Å, so that has no value."]}]}], "note_on_the_runs": "A run of rough relaxations has up to four, with the time of all and the steps of the longest.", "run_times": ["rough r²SCAN relaxations of a search, in our DFT code, 18 runs (156 atoms): 441 to 2,881 s each on 4 vCPUs (AMD EPYC, Intel Xeon).", "rough r²SCAN bands, with their saddles and descents, in our DFT code, 27 runs (156 atoms): 745 to 13,902 s each on 4 vCPUs (AMD EPYC, Intel Xeon).", "r²SCAN saddle search and single point, in our DFT code, 3 runs (156 atoms): 365 to 535 s each on 8 vCPUs (AMD EPYC, Intel Xeon).", "single points in HSE06, DD-PBE0, HISS, with the search for lower states, in our DFT code, 6 runs (156 atoms): 46 to 74 s each on one H100.", "HSE06 saddle search and single point, in our DFT code, 3 runs (156 atoms): 31 to 36 s each on one H100.", "r²SCAN relaxation and single point, in our DFT code, 3 runs (156 atoms): 287 to 739 s each on 8 vCPUs (AMD EPYC, Intel Xeon).", "HSE06 relaxation and single point, in our DFT code, 3 runs (156 atoms): 25 to 30 s each on one H100.", "the whole cell's rough r²SCAN force constants, by finite differences, in our DFT code, 4 runs (156 atoms): 173 to 196 s each on one H100."]}